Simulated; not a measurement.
{"material": "P2/c ZnWO₄(111) on P2₁/c ZrO₂(11-1)", "family": "junctions of semiconductors and insulators", "design": {"substrate": "ZrO2", "film": "ZnWO4", "fit": 1}, "method": "One abrupt interface between two stoichiometric slabs in vacuum, at 0 K, with the film strained to the substrate. Indices are on the axes of each space group's standard setting. Each crystal was relaxed beforehand in r²SCAN+rVV10 in VASP. The learned potential PET-MAD ranked its faces and endings, and with D3 chose the arrangement, and but for magnetic metals and some other magnets set the film's thinning and inner displacements and each slab's far face, which DFT holds as they are. r²SCAN+rVV10 in our DFT code (PAW, 480 eV, dipole correction) relaxed up to 6 Å on each side of the interface, and the same atoms of each slab alone, for up to three pairs of endings. The values are those of the pair with the highest work of separation less the cost of its two cuts, which is the potential's less what the bare slabs gain in DFT. Band edges are those of the unstrained bulk crystals in HSE06, plus any spin–orbit shift from r²SCAN in VASP, lined up by the atoms' potentials in each slab's middle, and followed to the interface along any field there.", "check_against_measurements": {"summary": "The valence offsets were compared with published measurements on 103 pairs, whatever face was measured, and the conduction offsets on 40, many of them derived from measured gaps. They were 0.91 and 0.93 eV off (root mean square). Half of the valence offsets were within 0.38 eV, but 19 missed by over 1 eV, and the worst by 3.9 eV. Sorted afterwards, those with a face that is said to be made neutral by a partly filled plane, or with a warning of a field, did no better than predicting no change, and those with a gap of over 6 eV were about 1.2 eV off. The work and the dipole are unchecked. About a fifth of the library was added after this comparison: most of its magnets, ordered alloys and semimetals, every crystal of over 24 atoms, and those with Pr, Nd or a noble gas.", "properties": {"valence offset": {"bar": "missed, with a mean error in a change of 0.92 eV, against a bar of 0.35 and 1.76 for predicting no change", "least_change_taken_as_resolved": "0.95 eV"}, "conduction offset": {"bar": "missed, with a mean error in a change of 0.70 eV, against a bar of 0.35 and 1.42 for predicting no change", "least_change_taken_as_resolved": "0.95 eV"}}}, "warnings": ["Nothing tests how far the two crystals would react in time, or whether this interface could be grown. Other faces, endings or oxygen contents can give very different values."], "caution": "Some of these results are doubtful; see the notes after them.", "substrate": {"formula": "ZrO2", "space_group": "P2_1/c", "lattice_lengths_A": [5.141, 5.22, 5.318], "face": "(11-1)", "cells_in_the_ending": 1, "outer_planes_before_relaxing": "O, O₂ at 0.5 Å, Zr₂O at 1.0 Å, Zr₂O at 1.4 Å", "on_the_relaxed_bare_face": "each element's outermost atom lies at a depth of 0.0 Å for O and 0.9 Å for Zr", "hse06_gap_eV": 5.2, "r2scan_rvv10_gap_without_spin_orbit_coupling_eV": 4.13, "spin_orbit_coupling_included": true, "bare_ionisation_energy_eV": 7.84, "bare_electron_affinity_eV": 2.64}, "film": {"formula": "ZnWO4", "space_group": "P2/c", "lattice_lengths_A": [4.661, 5.689, 4.908], "face": "(111)", "cells_in_the_ending": 1, "outer_planes_before_relaxing": "O, O₂ at 0.8 Å, ZnWO at 1.4 Å, ZnWO at 1.7 Å (the cut goes through a plane of O₂, and leaves it partly filled, with O)", "on_the_relaxed_bare_face": "each element's outermost atom lies at a depth of 0.0 Å for O, 1.5 Å for W and 1.7 Å for Zn", "note": "The lattice lengths are the unstrained crystal's, and the bare levels the strained film's.", "hse06_gap_eV": 4.35, "r2scan_rvv10_gap_without_spin_orbit_coupling_eV": 3.26, "spin_orbit_coupling_included": true, "bare_ionisation_energy_eV": 8.83, "bare_electron_affinity_eV": 4.48}, "fit": "1 cell of ZnWO₄(111) on 1 of ZrO₂(11-1), with [10-1] along [101], in 44.5 Å² and 156 atoms; the film is strained by −0.2% and −0.8% in the plane and +0.8% along its normal", "values": {"valence_offset_eV": -0.16, "conduction_offset_eV": -1.01, "work_of_separation_J_per_m2": 1.63, "shortest_distance_across_A": 1.97, "interface_dipole_eV": 0.83, "alignment": "staggered (type II), with the lower conduction edge in ZnWO₄ and the higher valence edge in ZrO₂"}, "standard_errors": {}, "definitions": {"valence_offset_eV": "The film's valence edge less the substrate's.", "conduction_offset_eV": "The film's conduction edge less the substrate's.", "work_of_separation_J_per_m2": "The energy to part the interface into two relaxed slabs, with the film still strained.", "shortest_distance_across_A": "The shortest distance between an atom of the substrate and one of the film.", "interface_dipole_eV": "How far joining raises the film's levels against the substrate's, from where a common vacuum level puts them."}, "search": ["the learned potential PET-MAD, with D3's dispersion, relaxed 32 placings, and has a work of separation of 1.57 J/m² for this one", "ZrO₂ ends, before relaxing and in one cell of its face, in O, O₂ at 0.5 Å, Zr₂O at 1.0 Å, Zr₂O at 1.4 Å", "ZnWO₄ ends, before relaxing and in one cell of its face, in O, O₂ at 0.8 Å, ZnWO at 1.4 Å, ZnWO at 1.7 Å (the cut goes through a plane of O₂, and leaves it partly filled, with O)"], "other_endings": [], "bonding": "shortest distance across 1.97 Å (W–O, the film's atom first); contacts within 1.17 times their covalent radii and 0.7 Å of both atoms' shortest: W–O 2.2 per nm² at 1.97 Å, Zn–O 2.2 per nm² at 2.06 Å, O–Zr 4.5 per nm² at 2.16–2.19 Å", "structure": {"cell_A": [[6.774, 0.0, 0.0], [3.25, 6.566, 0.0], [0.0, 0.0, 53.76]], "symbols": "O O O Zr O Zr Zr O Zr O O O O O O Zr O Zr Zr O Zr O O O O O O Zr O Zr Zr O Zr O O O O O O Zr O Zr Zr O Zr O O O O O O Zr O Zr Zr O Zr O O O O O O Zr O Zr Zr O Zr O O O O O O Zn W O O W Zn O O O O O O Zn W O O W Zn O O O O O O Zn W O O W Zn O O O O O O Zn W O O W Zn O O O O O O Zn W O O W Zn O O O O O O Zn W O O W Zn O O O O O O Zn W O O W Zn O O O", "substrate_atoms": 72, "positions_from_the_learned_potential_A": [[4.4, 2.14, 7.14], [1.41, 1.27, 7.59], [6.15, 4.51, 7.68], [6.16, 2.23, 8.03], [6.01, 0.11, 8.07], [4.51, 5.89, 8.31], [7.93, 5.18, 8.59], [3.12, 4.3, 8.29], [3.01, 2.24, 8.57], [3.23, 0.07, 9.1], [7.78, 3.2, 9.29], [4.98, 2.36, 9.64], [4.26, 6.18, 10.28], [8.24, 5.46, 10.67], [2.77, 2.03, 10.86], [6.24, 6.39, 11.21], [6.05, 4.34, 11.36], [8.02, 3.4, 11.45], [4.73, 2.78, 11.63], [6.7, 1.85, 11.76], [9.74, 6.4, 11.9], [3.22, 4.19, 12.23], [4.5, 0.75, 12.41], [4.93, 6.53, 12.79], [7.8, 3.82, 13.47], [4.98, 3.03, 13.85], [9.51, 6.17, 14.04], [2.99, 3.96, 14.37], [2.79, 1.92, 14.52], [4.75, 1.02, 14.63], [1.48, 0.35, 14.79], [6.69, 6.01, 14.9], [6.49, 3.98, 15.05], [6.74, 1.76, 15.38], [4.5, 4.9, 15.58], [8.45, 4.11, 15.95], [4.55, 1.4, 16.64], [1.73, 0.62, 17.01], [6.26, 3.75, 17.2], [6.51, 1.54, 17.54], [9.56, 6.07, 17.69], [4.75, 5.17, 17.8], [8.25, 4.5, 17.96], [3.44, 3.6, 18.07], [3.24, 1.56, 18.22], [6.74, 5.91, 18.55], [1.25, 2.48, 18.74], [5.2, 1.7, 19.12], [4.55, 5.55, 19.8], [8.5, 4.77, 20.18], [3.01, 1.34, 20.37], [6.52, 5.69, 20.68], [6.31, 3.65, 20.82], [1.49, 2.76, 21.0], [5.0, 2.08, 21.13], [6.97, 1.19, 21.26], [3.21, 5.71, 21.36], [3.5, 3.51, 21.71], [4.78, 0.07, 21.91], [5.18, 5.81, 22.25], [8.04, 3.26, 22.97], [5.32, 2.34, 23.37], [3.0, 5.55, 23.5], [3.33, 3.29, 23.84], [3.04, 1.25, 23.77], [5.05, 0.36, 24.15], [4.99, 6.27, 24.17], [6.97, 5.44, 24.45], [6.77, 3.36, 24.62], [7.02, 1.07, 25.08], [4.82, 4.32, 24.92], [2.02, 3.36, 25.37], [5.93, 0.73, 46.62], [3.86, 2.5, 45.68], [6.11, 4.18, 45.76], [2.84, 0.87, 44.92], [4.45, 4.07, 45.09], [2.61, 4.77, 45.25], [4.55, 6.23, 45.1], [6.21, 0.28, 45.01], [7.74, 3.72, 44.72], [7.69, 6.56, 44.33], [6.6, 1.88, 44.22], [2.29, 2.27, 43.58], [4.7, 3.88, 43.35], [7.35, 4.28, 42.86], [9.54, 6.06, 42.73], [6.09, 2.59, 42.31], [7.78, 5.92, 42.23], [5.89, 6.45, 42.23], [4.5, 1.4, 41.97], [2.64, 1.94, 41.85], [4.35, 5.22, 41.8], [7.61, 1.73, 41.33], [2.97, 3.56, 41.19], [5.61, 3.89, 40.69], [7.97, 5.63, 40.48], [3.84, 5.94, 39.96], [2.71, 1.21, 39.84], [2.51, 4.32, 39.34], [0.9, 1.01, 39.31], [5.84, 1.55, 39.26], [7.71, 3.1, 38.99], [5.88, 3.64, 38.94], [4.27, 0.33, 38.91], [4.07, 3.44, 38.42], [6.19, 5.28, 38.29], [8.83, 5.59, 37.78], [1.17, 0.76, 37.56], [3.81, 1.07, 37.04], [5.93, 2.91, 36.92], [5.73, 6.02, 36.42], [4.12, 2.71, 36.39], [2.29, 3.25, 36.34], [4.16, 4.81, 36.07], [9.1, 5.35, 36.02], [7.49, 2.03, 35.99], [7.29, 5.14, 35.5], [6.16, 0.42, 35.37], [2.03, 0.73, 34.86], [4.39, 2.46, 34.64], [7.04, 2.78, 34.12], [2.38, 4.62, 34.0], [5.7, 1.16, 33.5], [7.35, 4.41, 33.47], [5.51, 4.95, 33.42], [7.38, 6.51, 33.15], [2.3, 0.48, 33.1], [3.94, 3.73, 33.08], [0.49, 0.28, 32.58], [2.61, 2.12, 32.45], [5.26, 2.43, 31.94], [7.63, 4.16, 31.73], [3.5, 4.49, 31.17], [5.62, 6.33, 31.06], [2.16, 2.91, 30.58], [3.82, 6.12, 30.52], [5.5, 0.09, 30.48], [7.37, 1.65, 30.25], [5.55, 2.18, 30.2], [7.19, 5.45, 30.16], [3.71, 1.96, 29.68], [5.83, 3.85, 29.64], [8.41, 4.15, 29.02], [4.11, 5.91, 28.77], [6.67, 6.2, 28.19], [5.58, 1.55, 28.22], [5.37, 4.51, 27.81], [3.72, 1.33, 27.7], [1.91, 1.79, 27.51], [3.75, 3.42, 27.44], [8.72, 4.02, 27.24], [6.99, 0.79, 27.13], [6.85, 3.76, 26.78], [9.13, 5.65, 26.71], [4.28, 1.18, 26.0]], "relaxed_positions_A": [[4.4, 2.14, 7.14], [1.41, 1.27, 7.59], [6.15, 4.51, 7.68], [6.16, 2.23, 8.03], [6.01, 0.11, 8.07], [4.51, 5.89, 8.31], [7.93, 5.18, 8.59], [3.12, 4.3, 8.29], [3.01, 2.24, 8.57], [3.23, 0.07, 9.1], [7.78, 3.2, 9.29], [4.98, 2.36, 9.64], [4.26, 6.18, 10.28], [8.24, 5.46, 10.67], [2.77, 2.03, 10.86], [6.24, 6.39, 11.21], [6.05, 4.34, 11.36], [8.02, 3.4, 11.45], [4.73, 2.78, 11.63], [6.7, 1.85, 11.76], [9.74, 6.4, 11.9], [3.22, 4.19, 12.23], [4.5, 0.75, 12.41], [4.93, 6.53, 12.79], [7.8, 3.82, 13.47], [4.98, 3.03, 13.85], [9.51, 6.17, 14.04], [2.99, 3.96, 14.37], [2.79, 1.92, 14.52], [4.75, 1.02, 14.63], [1.48, 0.35, 14.79], [6.69, 6.01, 14.9], [6.49, 3.98, 15.05], [6.74, 1.76, 15.38], [4.5, 4.9, 15.58], [8.45, 4.11, 15.95], [4.55, 1.4, 16.64], [1.73, 0.62, 17.01], [6.26, 3.75, 17.2], [6.51, 1.54, 17.54], [9.56, 6.07, 17.69], [4.75, 5.17, 17.8], [8.25, 4.5, 17.96], [3.44, 3.6, 18.07], [3.24, 1.56, 18.22], [6.74, 5.91, 18.55], [1.25, 2.48, 18.74], [5.2, 1.7, 19.12], [4.55, 5.55, 19.8], [8.5, 4.77, 20.17], [3.01, 1.34, 20.37], [6.52, 5.69, 20.69], [6.31, 3.65, 20.82], [1.49, 2.75, 21.0], [5.0, 2.08, 21.13], [6.97, 1.18, 21.26], [3.21, 5.71, 21.36], [3.51, 3.51, 21.7], [4.78, 0.07, 21.91], [5.19, 5.8, 22.25], [8.04, 3.27, 22.97], [5.32, 2.34, 23.37], [3.01, 5.55, 23.51], [3.33, 3.29, 23.84], [3.04, 1.25, 23.76], [5.05, 0.36, 24.15], [4.99, 6.26, 24.17], [6.97, 5.44, 24.45], [6.78, 3.36, 24.62], [7.01, 1.08, 25.08], [4.82, 4.31, 24.93], [2.02, 3.34, 25.38], [5.92, 0.73, 46.62], [3.85, 2.51, 45.68], [6.1, 4.18, 45.76], [2.83, 0.88, 44.92], [4.44, 4.07, 45.09], [2.61, 4.77, 45.26], [4.55, 6.23, 45.1], [6.2, 0.29, 45.01], [7.73, 3.73, 44.72], [7.68, 6.57, 44.34], [6.59, 1.89, 44.23], [2.29, 2.27, 43.59], [4.7, 3.88, 43.35], [7.34, 4.28, 42.86], [9.54, 6.06, 42.73], [6.09, 2.6, 42.31], [7.78, 5.92, 42.23], [5.88, 6.46, 42.24], [4.49, 1.41, 41.97], [2.63, 1.94, 41.86], [4.35, 5.23, 41.81], [7.6, 1.74, 41.33], [2.96, 3.57, 41.2], [5.6, 3.9, 40.7], [7.96, 5.63, 40.48], [3.83, 5.94, 39.96], [2.7, 1.22, 39.84], [2.5, 4.33, 39.34], [0.89, 1.01, 39.32], [5.83, 1.55, 39.26], [7.7, 3.11, 38.99], [5.87, 3.65, 38.94], [4.26, 0.33, 38.92], [4.06, 3.45, 38.42], [6.18, 5.29, 38.3], [8.83, 5.6, 37.78], [1.16, 0.77, 37.56], [3.8, 1.08, 37.04], [5.92, 2.92, 36.92], [5.72, 6.03, 36.42], [4.11, 2.71, 36.4], [2.28, 3.25, 36.34], [4.15, 4.81, 36.08], [9.09, 5.35, 36.02], [7.49, 2.03, 36.0], [7.28, 5.15, 35.5], [6.15, 0.42, 35.38], [2.03, 0.73, 34.86], [4.38, 2.47, 34.64], [7.03, 2.78, 34.12], [2.37, 4.62, 34.0], [5.69, 1.17, 33.5], [7.34, 4.42, 33.48], [5.51, 4.96, 33.42], [7.37, 6.51, 33.16], [2.29, 0.49, 33.1], [3.94, 3.74, 33.08], [0.48, 0.28, 32.58], [2.6, 2.12, 32.46], [5.25, 2.44, 31.94], [7.62, 4.16, 31.73], [3.5, 4.49, 31.17], [5.61, 6.34, 31.07], [2.15, 2.9, 30.57], [3.81, 6.13, 30.52], [5.5, 0.1, 30.49], [7.36, 1.66, 30.25], [5.55, 2.18, 30.2], [7.18, 5.46, 30.15], [3.7, 1.96, 29.68], [5.82, 3.86, 29.63], [8.41, 4.15, 29.02], [4.1, 5.91, 28.77], [6.67, 6.2, 28.2], [5.57, 1.55, 28.22], [5.36, 4.5, 27.8], [3.72, 1.33, 27.7], [1.9, 1.79, 27.52], [3.75, 3.42, 27.44], [8.71, 4.02, 27.23], [6.99, 0.8, 27.13], [6.85, 3.76, 26.77], [9.12, 5.65, 26.71], [4.26, 1.17, 26.0]], "largest_force_eV_per_A": 0.015}, "notes_on_the_results": {"warnings": ["ZnWO₄'s bare levels, and so the dipole, are those of its partly filled plane, and may be far from a real surface's. So may the line-up, where the crystals hardly bond."]}, "run_times": ["structure search with the learned potential PET-MAD and D3 (156 atoms): 317 s on 16 vCPUs (Intel Xeon).", "r²SCAN+rVV10 potentials and edges of a bulk crystal in our DFT code, 2 runs (12 atoms): 6 to 11 s each on 16 vCPUs (AMD EPYC, Intel Xeon).", "HSE06 band edges of a bulk crystal in our DFT code, 2 runs (12 atoms): 7 to 9 s each on 16 vCPUs (AMD EPYC).", "r²SCAN+rVV10 relaxation of a slab in our DFT code, 3 runs (72 to 156 atoms): 96 to 940 s each on 16 vCPUs (AMD EPYC).", "r²SCAN+rVV10 single point of a slab in our DFT code, 3 runs (72 to 156 atoms): 38 to 160 s each on 16 vCPUs (AMD EPYC)."]}